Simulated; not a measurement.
{"property": "nucleation of a metal on a surface: a small cluster, flat against heaped", "metal": "Ru", "atoms": 5, "substrate": "monolayer MoS₂", "series": ["Ru clusters on monolayer MoS₂, by the number of atoms", "Clusters of 5 atoms on monolayer MoS₂, by the metal", "Clusters of 5 Ru atoms, by the substrate"], "slab": "It's one free-standing layer. Its cell has 48 atoms.", "method": "Plane-wave PAW DFT, with a dipole correction, a 2×2 k-mesh and 0.03 eV of Gaussian smearing, from which the energies are extrapolated to none. r²SCAN+rVV10 (cutoff 450 eV) chose the structures. PBEsol (420 eV) and rev-vdW-DF2 (420 eV) relaxed those again wherever they give a value, with no wider search. Each of these has its own lattice constant. In the DFT code each final energy had a search for lower electronic states with collinear spins, which doesn't try every magnetic order. There is no spin–orbit, zero-point or thermal term, and no vibrations were calculated. The free atom is in each method's lowest state, which needn't be the real atom's.", "search": "The learned potentials PET-MAD-S v1.6.0 and PET-OMat-S v1.0.0 (with D3) and a third one relaxed 470 random, grown and altered starts, and any that split or came within 4.3 Å of its periodic image was dropped. r²SCAN+rVV10 at 450 eV on a 1×1 k-mesh shifted off Γ began to relax 23 of their low structures, and went on with 8, of which 3 had the full settings. A potential also chose some of the relaxations' steps, but every structure here ends on DFT's own forces (at most 0.06 eV/Å, or 0.08 in the other relaxed methods).", "definitions": "A cluster is heaped if an atom sits on top of others, or stands over 1.2 Å above one and clearly further from the slab, so an upright one counts. Any other is called flat, and can be tilted, puckered or even three-dimensional. Either may be a saddle. One under which a bond of the slab has parted counts apart, as reacted. Reactions, alloying and defects weren't searched for. But for their difference, the energies are of the lower of flat and heaped, and a positive binding is a gain.", "known_errors": "This method missed our own marks against measurements. In r²SCAN+rVV10, dimers' binding on metals had a median error of 47% (0.09 eV; always guessing the measured median gives 34%), too strong in 6 of 14, with the right sign in 10 of 11 changes over 0.1 eV. Lone atoms' binding, nearly all on metals, had a median error of 26% (0.53 eV; always guessing the measured median gives 15%), too strong in 21 of 26, with the right sign in 48 of 62 changes over 0.1 eV. Whether the flat cluster of six is the lower gave the observed wetting in 50 of 59 pairs, and wrongly said 'wets' in 9 and 'does not wet' in 0, while guessing that metals alone are wetted gets 50. No nitride, silica or passivated face was among these. A search of twice the effort from another seed, on 25 random pairs of this sort, ended over 0.1 eV lower for 8 of 129 structures and as much higher for 1 (by at most 1.2 eV, or 11% of that one's binding against free atoms). It found 6 forms that the first hadn't, and missed 3. With a denser mesh (and a metal one layer thicker) or a wider sheet, the binding per atom of 12 clusters of four against free atoms moved by at most 0.09 eV (2%). Heaped less flat moved by at most 0.11 eV (10% of its mean size), but for one case whose new search missed the lowest heap, by 2.0 eV.", "doubts": ["Some of these results are doubtful; see the notes after them."], "energies_eV": {"heaped less flat, for the whole cluster (positive if flat is lower)": {"r²SCAN+rVV10": -1.38, "PBEsol": -0.78, "rev-vdW-DF2": -1.32}, "binding per atom, against lone adatoms": {"r²SCAN+rVV10": 1.18, "PBEsol": 1.32, "rev-vdW-DF2": 1.34}, "binding of the last atom, against a lone adatom": {"r²SCAN+rVV10": 1.5, "PBEsol": 1.47, "rev-vdW-DF2": 1.6}, "energy per atom over the bulk metal": {"r²SCAN+rVV10": 2.65, "PBEsol": 2.69, "rev-vdW-DF2": 2.63}, "binding per atom, against free atoms": {"r²SCAN+rVV10": 4.02, "PBEsol": 5.08, "rev-vdW-DF2": 4.53}, "binding against two clusters, of 3 and 2 atoms": {"r²SCAN+rVV10": 2.61, "PBEsol": 2.01, "rev-vdW-DF2": 2.46}}, "agreement_on_the_sign": {"heaped less flat, for the whole cluster (positive if flat is lower)": "all 3 methods agree", "binding per atom, against lone adatoms": "all 3 methods agree"}, "structures_in_r²SCAN+rVV10": {"surface_cell_ang": [[12.69, 0.0], [6.34, 10.99]], "flat": {"shape": "planar", "raised_atoms": 0, "distances_between_neighbours_ang": [2.82, 2.82, 2.86, 2.86, 2.92, 2.93, 2.93], "each_atom's_nearest_in_the_slab_ang": ["S 2.15, S 2.24, S 2.39", "S 2.20, S 2.28, S 2.28", "S 2.15, S 2.24, S 2.39", "S 2.15, S 2.16, S 2.36", "S 2.15, S 2.16, S 2.36"], "heights_over_the_clean_slab's_highest_atom_but_H_ang": [1.27, 1.29, 1.27, 1.2, 1.2], "largest_move_of_a_slab_atom_but_H_ang": 0.19, "bader_charge_e": 1.28, "atoms'_Hirshfeld_moments_muB": [0.9, 1.0, 0.9, 0.3, 0.3], "moment_of_the_cell_muB": 4.0, "highest_filled_and_lowest_empty_level_on_the_mesh_from_the_vacuum_eV": [-4.76, -4.6], "binding_within_the_cluster_lifted_off_and_frozen_eV": 9.75, "binding_of_that_frozen_cluster_to_the_slab_eV": 8.94, "distance_to_its_periodic_image_ang": 6.8, "atoms_from_its_middle_ang": ["Ru -0.53 2.00 0.02", "Ru 0.86 -0.50 0.04", "Ru -1.99 -0.54 0.03", "Ru -0.63 -3.01 -0.05", "Ru 2.29 2.05 -0.05"], "nearest_slab_atoms_ang": ["S 2.62 0.26 -1.19", "S 1.08 -2.40 -1.20", "S -0.60 0.35 -1.36", "S 0.89 3.27 -1.15", "S -2.39 -2.41 -1.15", "S -0.64 -5.08 -1.19", "S 4.08 3.09 -1.19", "S -2.24 3.11 -1.21", "S -3.82 0.39 -1.21", "Mo 2.53 2.20 -2.81", "Mo -0.65 -3.29 -2.81", "Mo -0.65 2.24 -2.84", "Mo -2.27 -0.56 -2.84", "Mo 1.02 -0.59 -2.87"]}, "heaped": {"shape": "three-dimensional", "raised_atoms": 2, "distances_between_neighbours_ang": [2.25, 2.4, 2.4, 2.61, 2.61, 2.8, 2.8, 2.83], "each_atom's_nearest_in_the_slab_ang": ["S 2.18, S 2.31, S 2.36", "S 2.21, S 2.33, S 2.33", "S 2.18, S 2.31, S 2.36", "S 3.71", "S 3.71"], "heights_over_the_clean_slab's_highest_atom_but_H_ang": [1.29, 1.3, 1.29, 3.33, 3.33], "largest_move_of_a_slab_atom_but_H_ang": 0.18, "bader_charge_e": 0.91, "atoms'_Hirshfeld_moments_muB": [0.5, 0.6, 0.5, 1.8, 1.8], "moment_of_the_cell_muB": 6.0, "highest_filled_and_lowest_empty_level_on_the_mesh_from_the_vacuum_eV": [-4.17, -3.86], "binding_within_the_cluster_lifted_off_and_frozen_eV": 13.25, "binding_of_that_frozen_cluster_to_the_slab_eV": 6.83, "distance_to_its_periodic_image_ang": 9.9, "atoms_from_its_middle_ang": ["Ru 0.14 1.71 -0.82", "Ru -1.25 -0.72 -0.81", "Ru 1.55 -0.73 -0.82", "Ru -0.78 0.85 1.22", "Ru 0.34 -1.10 1.22"], "nearest_slab_atoms_ang": ["S 0.18 0.10 -2.28", "S 1.77 -2.66 -2.07", "S -1.41 2.87 -2.07", "S -3.04 0.11 -2.05", "S -1.43 -2.68 -2.05", "S 1.79 2.87 -2.04", "S 3.38 0.12 -2.04", "Mo -1.45 -0.84 -3.70", "Mo 0.18 1.98 -3.72", "Mo 1.80 -0.83 -3.72"]}}, "lone_adatom": {"binding_against_the_free_atom_eV": {"r²SCAN+rVV10": 2.84, "PBEsol": 3.76, "rev-vdW-DF2": 3.19}, "in_r²SCAN+rVV10": {"each_atom's_nearest_in_the_slab_ang": ["S 2.24, S 2.24, S 2.24"], "heights_over_the_clean_slab's_highest_atom_but_H_ang": [1.2], "largest_move_of_a_slab_atom_but_H_ang": 0.14, "bader_charge_e": 0.42, "atoms'_Hirshfeld_moments_muB": [1.3], "moment_of_the_cell_muB": 2.0, "highest_filled_and_lowest_empty_level_on_the_mesh_from_the_vacuum_eV": [-5.03, -4.4]}}, "free_atom's_unpaired_electrons": {"r²SCAN+rVV10": 4.0, "PBEsol": 4.0, "rev-vdW-DF2": 4.0, "HSE06+D3(BJ)": 4.0}, "bulk_metal_cohesive_energy_eV": {"r²SCAN+rVV10": 6.67, "PBEsol": 7.77, "rev-vdW-DF2": 7.16}, "clean_slab_in_r²SCAN+rVV10": {"band_edges_from_the_vacuum_on_a_3x3_mesh_through_Gamma_eV": [-6.16, -4.39]}, "other_runs": "Those of the lone adatom, the clean slab and the other references are in this pair's record of two atoms, and each smaller cluster's in its own.", "notes_on_the_results": {"doubts": ["With 2 Ru a reacted structure lies lower in r²SCAN+rVV10, so the intact ones that the energies use are only metastable."]}, "run_times": ["relaxations with a learned potential, and not DFT, 5 runs (53 atoms): 1 to 14 s each on one shared H100.", "search for a cluster's structures on the learned potential PET-MAD-S v1.6.0 (53 atoms): 176 s on 8 vCPUs (AMD EPYC).", "search for a cluster's structures on the learned potential PET-OMat-S v1.0.0 (53 atoms): 157 s on 8 vCPUs (AMD EPYC).", "r²SCAN+rVV10 points of a first look at a cluster, in the DFT code, 9 runs (53 atoms): 132 to 216 s each on 8 vCPUs (AMD EPYC).", "r²SCAN+rVV10 points of a first look at a cluster (first steps chosen on PET-OMat-S v1.0.0, corrected to them), in the DFT code, 7 runs (53 atoms): 120 to 259 s each on 8 vCPUs (AMD EPYC).", "r²SCAN+rVV10 points of a first look at a cluster (first steps chosen on PET-MAD-S v1.6.0, corrected to them), in the DFT code, 7 runs (53 atoms): 137 to 226 s each on 8 vCPUs (AMD EPYC).", "r²SCAN+rVV10 points that relax a cluster (first steps chosen on PET-OMat-S v1.0.0, corrected to them), in the DFT code, 3 runs (53 atoms): 34 to 64 s each on 8 vCPUs (AMD EPYC).", "r²SCAN+rVV10 points that relax a cluster, in the DFT code, 4 runs (53 atoms): 49 to 147 s each on 8 vCPUs (AMD EPYC).", "r²SCAN+rVV10 points that relax a cluster (first steps chosen on PET-MAD-S v1.6.0, corrected to them), in the DFT code (53 atoms): 139 s on 8 vCPUs (AMD EPYC).", "r²SCAN+rVV10 points that relax a cluster, with the search for lower states (first steps chosen on PET-OMat-S v1.0.0, corrected to them), in the DFT code, 2 runs (53 atoms): 296 to 379 s each on 16 vCPUs (AMD EPYC).", "r²SCAN+rVV10 points that relax a cluster, with the search for lower states, in the DFT code (53 atoms): 239 s on 16 vCPUs (AMD EPYC).", "PBEsol points that relax a cluster, with the search for lower states, in the DFT code (53 atoms): 245 s on 16 vCPUs (AMD EPYC).", "rev-vdW-DF2 points that relax a cluster, with the search for lower states, in the DFT code (53 atoms): 296 s on 16 vCPUs (AMD EPYC).", "r²SCAN+rVV10 single points of a cluster lifted off its slab, with the search for lower states, in the DFT code, 2 runs (5 atoms): 329 to 442 s each on 8 vCPUs (AMD EPYC).", "PBEsol points that relax a cluster, with the search for lower states (first steps chosen on PET-OMat-S v1.0.0, corrected to them), in the DFT code (53 atoms): 119 s on 16 vCPUs (AMD EPYC).", "rev-vdW-DF2 points that relax a cluster, with the search for lower states (first steps chosen on PET-OMat-S v1.0.0, corrected to them), in the DFT code (53 atoms): 135 s on 16 vCPUs (AMD EPYC)."]}